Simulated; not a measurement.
{"title": "Ordered monolayers of R–COOH (R = butyl) on bare rutile SnO₂(110)", "method": "Plane-wave PAW DFT in VASP 6.6.1, at 0 K with no vibrations. rev-vdW-DF2 relaxed the structures, and r²SCAN+rVV10, optB88-vdW and BEEF-vdW are single points on those. The three vdW-DFs use VASP's recommended PAW datasets at 500 eV, and r²SCAN+rVV10 harder ones at 600 eV. The single points have real-space projectors, a dipole correction and on a metal a finer mesh of k-points than the relaxations. Smearing is Gaussian, of 0.15 eV on a metal and otherwise 0.03, and energies are extrapolated to none. At each density, rigid molecules with extended chains were packed from random starts, the learned potential PET-MAD-S with D3 relaxed and varied the best of those, and DFT relaxed the lowest few. The free molecule is the lowest of up to four conformers, with its chain extended. A second search on the potential began from the lowest arrangements of the heads and their protons that it had found with ethyl tails.", "known_errors": "This kind of calculation missed our marks against measured monolayers, each of which was compared at its measured density, or else at the one with the lowest energy per molecule. For 33 layers the change of work function was off by 0.5 to 0.6 eV (69 to 87%, by the functional), mostly too negative, which is about as poor as guessing one value. Only 8 of those were measured from a clean face, and there rev-vdW-DF2 was off by 0.4 eV (56%). The tilts of 22 were off by 23° (109%), mostly too large. The thicknesses of 13 were off by 18%, and the densities of 18 by 19%, both mostly too small. The energies are unchecked. A second, harder search of 55 random layers found a packing over 0.1 eV lower for 3 of them, by up to 0.3 eV (16%). It moved their changes of work function, which depend strongly on the packing, by about 0.14 eV (12%) on average, and by up to 1.6 eV. Finer k-points moved 16 layers' energies by at most 0.02 eV (0.3% on average). The layer is a perfect crystal with at most three molecules in its cell, on a flat face. So small a cell can space the heads unevenly, which overstates a layer's crowding. A real layer has disordered chains, domains and pinholes, and may rebuild the face, as thiolates do on Cu, Ag and Au by binding adatoms. The search started from the stated form of the head, with acidic protons free to move, so another form may be lower. No barrier to forming the layer, or to its falling apart, was calculated. The energies leave out the entropy that a gas loses on binding, and any solvent, so they don't by themselves say which density forms. ", "face": {"name": "bare rutile SnO₂(110)", "made": "The slab was cut from the bulk crystal, with 4 trilayers, of which the lowest 2 are held. Its back is bare and relaxed. It keeps the lattice constants of r²SCAN+rVV10, and was relaxed again in each layer's own cell.", "caveat": "Binding on this face changes with the number of layers. On the bare slab, split water is bound about 0.1 eV (6%) more weakly than with five or six."}, "molecule": {"formula": "C₅H₁₀O₂", "smiles": "OC(=O)CCCC", "R": "butyl"}, "equation": "R–COOH → RCOO* + H*", "notation": "* marks what is on the face, and a negative energy is downhill from the clean face and the gas. The H* is on one of the face's anions. A tilt is from the face's normal, and the thickness runs from the clean face's highest atom to each molecule's highest, both other than H, and is averaged over the cell's molecules. The change of work function is that of the vacuum level over the face, against that under the slab. It leaves out band bending.", "layers": [{"molecules_per_nm²": 4.66, "area_per_molecule_Å²": 21.5, "molecules_in_the_cell": 2, "k_points": "3×3", "energy_of_the_equation_per_molecule_eV": {"rev-vdW-DF2": -2.08, "r²SCAN+rVV10": -2.3, "optB88-vdW": -2.3, "BEEF-vdW": -1.76}, "energy_per_area_in_rev-vdW-DF2_eV_per_nm²": -9.7, "change_of_work_function_eV": {"rev-vdW-DF2": -2.12, "r²SCAN+rVV10": -2.19, "optB88-vdW": -2.12, "BEEF-vdW": -2.06}, "tilt_of_each_tail_degrees": [49, 43], "thickness_Å": 6.0, "gauche_bonds_within_the_cell's_tails": 0, "each_molecule's_bonds_to_the_face_Å": ["O–Sn 2.13, O–Sn 2.20", "none"], "packings_relaxed_with_the_potential": 480, "DFT's_other_packings_above_it_eV_per_molecule": [0.01, 0.25], "notes_on_the_results": {"doubts": ["Not every molecule has a bond to the face, going by distances.", "Protons moved as it relaxed. In each cell the molecules have given 1 to the face, where by the equation they give 2. The values are of the relaxed structure."]}}, {"molecules_per_nm²": 3.11, "area_per_molecule_Å²": 32.2, "molecules_in_the_cell": 2, "k_points": "2×3", "energy_of_the_equation_per_molecule_eV": {"rev-vdW-DF2": -2.63, "r²SCAN+rVV10": -2.96, "optB88-vdW": -2.88, "BEEF-vdW": -2.27}, "energy_per_area_in_rev-vdW-DF2_eV_per_nm²": -8.2, "change_of_work_function_eV": {"rev-vdW-DF2": -1.77, "r²SCAN+rVV10": -1.82, "optB88-vdW": -1.77, "BEEF-vdW": -1.71}, "tilt_of_each_tail_degrees": [66, 84], "thickness_Å": 3.7, "gauche_bonds_within_the_cell's_tails": 0, "each_molecule's_bonds_to_the_face_Å": ["O–Sn 2.16", "O–Sn 2.17, O–Sn 2.17"], "packings_relaxed_with_the_potential": 469, "DFT's_other_packings_above_it_eV_per_molecule": [0.06, 0.11]}, {"molecules_per_nm²": 2.33, "area_per_molecule_Å²": 42.9, "molecules_in_the_cell": 1, "k_points": "3×3", "energy_of_the_equation_per_molecule_eV": {"rev-vdW-DF2": -2.82, "r²SCAN+rVV10": -3.23, "optB88-vdW": -3.07, "BEEF-vdW": -2.48}, "energy_per_area_in_rev-vdW-DF2_eV_per_nm²": -6.6, "change_of_work_function_eV": {"rev-vdW-DF2": -1.92, "r²SCAN+rVV10": -1.99, "optB88-vdW": -1.92, "BEEF-vdW": -1.88}, "tilt_of_each_tail_degrees": [85], "thickness_Å": 3.0, "gauche_bonds_within_the_cell's_tails": 0, "each_molecule's_bonds_to_the_face_Å": ["O–Sn 2.18, O–Sn 2.19"], "packings_relaxed_with_the_potential": 209, "DFT's_other_packings_above_it_eV_per_molecule": [0.0, 0.01]}], "between_the_densities": {"molecules_per_nm²_with_the_lowest_energy_per_molecule": {"rev-vdW-DF2": 2.33, "r²SCAN+rVV10": 2.33, "optB88-vdW": 2.33, "BEEF-vdW": 2.33}, "one_density_is_within_0.05_eV_of_the_lowest_in_every_method": true, "energy_of_each_added_molecule_eV": {"from 2.33 to 3.11 per nm²": {"rev-vdW-DF2": -2.1, "r²SCAN+rVV10": -2.2, "optB88-vdW": -2.3, "BEEF-vdW": -1.6}, "from 3.11 to 4.66 per nm²": {"rev-vdW-DF2": -1.0, "r²SCAN+rVV10": -1.0, "optB88-vdW": -1.2, "BEEF-vdW": -0.7}}, "note": "An added molecule's energy is a small difference between two layers, which magnifies their errors several times."}, "structure_of_one_layer": {"molecules_per_nm²": 3.11, "cell_Å": [[-9.087, 1.833, 0.0], [1.224, -7.332, 0.0], [0.0, 0.0, 42.0]], "atoms_Å": ["O -4.55 0.92 1.00 held", "Sn -2.62 -1.83 2.57 held", "Sn -2.01 -5.50 2.16 held", "O -2.03 0.10 2.29 held", "O -3.22 -3.77 2.29 held", "O -4.55 0.92 3.62 held", "O -2.62 -1.83 4.56 held", "Sn -4.55 0.92 5.63 held", "Sn -3.93 -2.75 5.90 held", "O -2.76 -4.42 5.74 held", "O -1.26 -6.58 5.75 held", "O -2.62 -1.83 7.17 held", "O -4.53 0.90 7.77", "Sn -2.62 -1.84 9.26", "Sn -2.00 -5.50 9.10", "O -2.05 0.14 9.24", "O -3.18 -3.82 9.14", "O -4.55 0.95 10.44", "O 0.03 -0.02 11.34", "Sn -4.55 0.89 12.51", "Sn -3.95 -2.80 12.67", "O -2.72 -4.49 12.73", "O -1.27 -6.62 12.55", "O -2.63 -1.81 13.98", "O -0.70 -4.58 1.00 held", "Sn -0.00 -0.00 2.57 held", "Sn 0.61 -3.67 2.16 held", "O -7.27 -3.56 2.29 held", "O -0.60 -1.94 2.29 held", "O -0.70 -4.58 3.62 held", "O -0.00 0.00 4.56 held", "Sn -0.70 -4.58 5.63 held", "Sn -1.31 -0.92 5.90 held", "O -0.14 -2.59 5.74 held", "O -7.72 -2.91 5.75 held", "O -0.00 -0.00 7.17 held", "O -0.69 -4.60 7.78", "Sn 0.01 -0.01 9.26", "Sn 0.61 -3.68 9.10", "O -7.30 -3.53 9.21", "O -0.56 -1.99 9.19", "O -0.71 -4.56 10.48", "O -5.19 -3.73 11.26", "Sn -0.68 -4.61 12.56", "Sn -1.30 -0.95 12.61", "O -0.09 -2.62 12.77", "O -7.71 -2.90 12.55", "O -0.04 0.04 14.00", "O -7.17 -0.92 1.00 held", "Sn -5.24 -3.67 2.57 held", "Sn -5.86 -0.00 2.16 held", "O -4.65 -1.73 2.29 held", "O -5.84 -5.60 2.29 held", "O -7.17 -0.92 3.62 held", "O -5.24 -3.67 4.56 held", "Sn -7.17 -0.92 5.63 held", "Sn -6.56 -4.58 5.90 held", "O -6.61 1.08 5.74 held", "O -5.10 -1.08 5.75 held", "O -5.24 -3.67 7.17 held", "O -7.16 -0.94 7.77", "Sn -5.23 -3.68 9.24", "Sn -5.85 -0.01 9.10", "O -4.67 -1.68 9.19", "O -5.81 -5.66 9.15", "O -7.19 -0.91 10.44", "O -2.57 -1.95 11.32", "Sn -7.12 -0.94 12.52", "Sn -6.49 -4.57 12.66", "O -6.61 1.05 12.50", "O -5.06 -1.10 12.38", "O -5.25 -3.66 13.94", "O -0.43 -5.05 14.66", "C -1.07 -4.54 15.68", "O -1.78 -3.52 15.65", "C -0.92 -5.26 17.01", "C -0.39 -6.70 16.96", "C -0.37 -7.34 18.35", "C 0.19 -8.77 18.32", "H -1.90 -5.22 17.49", "H -0.25 -4.63 17.62", "H -1.01 -7.30 16.28", "H 0.64 -6.71 16.56", "H 0.23 -6.72 19.03", "H -1.39 -7.35 18.76", "H 0.20 -9.21 19.33", "H -0.41 -9.41 17.66", "H 1.22 -8.78 17.94", "O -4.82 0.55 14.64", "C -5.73 -0.16 15.20", "O -6.73 -0.74 14.64", "C -5.58 -0.36 16.69", "C -5.01 -1.77 16.99", "C -6.06 -2.89 16.97", "C -5.42 -4.26 17.17", "H -6.57 -0.25 17.17", "H -4.91 0.42 17.07", "H -4.20 -2.01 16.28", "H -4.54 -1.74 17.99", "H -6.81 -2.69 17.75", "H -6.58 -2.87 16.00", "H -6.18 -5.06 17.17", "H -4.71 -4.47 16.36", "H -4.88 -4.32 18.13", "H -0.55 0.75 14.49", "H -2.21 -2.49 14.62"]}, "run_times": ["rev-vdW-DF2 relaxation of a molecule in VASP, with the learned potential PET-MAD-S choosing the steps, 2 runs (17 atoms): 191 to 204 s each on 32 vCPUs (AMD EPYC).", "single points of a molecule in VASP, in rev-vdW-DF2, optB88-vdW, BEEF-vdW (17 atoms): 233 s on 32 vCPUs (AMD EPYC).", "single points of a molecule in VASP, in r²SCAN+rVV10 (17 atoms): 247 s on 32 vCPUs (Intel Xeon).", "search over packings with the learned potential PET-MAD-S and D3, 12 runs (70 to 106 atoms): 546 to 1,526 s each on 32 vCPUs (AMD EPYC, Intel Xeon).", "rev-vdW-DF2 relaxation in VASP, with the learned potential PET-MAD-S choosing the steps, 12 runs (65 to 106 atoms): 468 to 2,709 s each on 32 vCPUs (AMD EPYC, Intel Xeon).", "rev-vdW-DF2 relaxation in VASP, with the learned potential PET-MAD-S choosing the steps, 4 runs (48 atoms): 710 to 1,102 s each on 16 vCPUs (AMD EPYC).", "single points in VASP, in rev-vdW-DF2, optB88-vdW, BEEF-vdW, 4 runs (65 to 106 atoms): 852 to 1,146 s each on 32 vCPUs (AMD EPYC, Intel Xeon).", "single points in VASP, in r²SCAN+rVV10, 5 runs (48 to 106 atoms): 1,024 to 2,127 s each on 32 vCPUs (AMD EPYC, Intel Xeon).", "single points in VASP, in rev-vdW-DF2, with spin, 3 runs (65 to 106 atoms): 655 to 1,621 s each on 32 vCPUs (AMD EPYC).", "single points in VASP, in rev-vdW-DF2, optB88-vdW, BEEF-vdW (48 atoms): 1,144 s on 16 vCPUs (AMD EPYC).", "search over packings with the learned potential PET-MAD-S and D3, 6 runs (59 to 65 atoms): 271 to 435 s each on 16 vCPUs (AMD EPYC, Intel Xeon)."]}